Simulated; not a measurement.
{"material": "Pn-3m SiC₂N₄(110) on I4/mmm Bi₂O₂Se(101)", "family": "junctions of semiconductors and insulators", "design": {"substrate": "Bi2O2Se", "film": "SiC2N4", "fit": 1}, "method": "One abrupt interface between two stoichiometric slabs in vacuum, at 0 K, with the film strained to the substrate. Indices are on the axes of each space group's standard setting. Each crystal was relaxed beforehand in r²SCAN+rVV10 in VASP. The learned potential PET-MAD ranked its faces and endings, and with D3 chose the arrangement, and but for magnetic metals and some other magnets set the film's thinning and inner displacements and each slab's far face, which DFT holds as they are. r²SCAN+rVV10 in our DFT code (PAW, 480 eV, dipole correction) relaxed up to 6 Å on each side of the interface, and the same atoms of each slab alone, for up to three pairs of endings. The values are those of the pair with the highest work of separation less the cost of its two cuts, which is the potential's less what the bare slabs gain in DFT. Band edges are those of the unstrained bulk crystals in HSE06, plus any spin–orbit shift, lined up by the atoms' potentials in each slab's middle, and followed to the interface along any field there. The spin–orbit shifts of Bi₂O₂Se are HSE06's own, on that build. They're how far the whole zone's edges move, against the mean potential, when the coupling is turned on.", "check_against_measurements": {"summary": "The valence offsets were compared with published measurements on 103 pairs, whatever face was measured, and the conduction offsets on 40, many of them derived from measured gaps. They were 0.91 and 0.93 eV off (root mean square). Half of the valence offsets were within 0.38 eV, but 19 missed by over 1 eV, and the worst by 3.9 eV. Sorted afterwards, those with a face that is said to be made neutral by a partly filled plane, or with a warning of a field, did no better than predicting no change, and those with a gap of over 6 eV were about 1.2 eV off. The work and the dipole are unchecked. About a fifth of the library was added after this comparison: most of its magnets, ordered alloys and semimetals, every crystal of over 24 atoms, and those with Pr, Nd or a noble gas.", "properties": {"valence offset": {"bar": "missed, with a mean error in a change of 0.92 eV, against a bar of 0.35 and 1.76 for predicting no change", "least_change_taken_as_resolved": "0.95 eV"}, "conduction offset": {"bar": "missed, with a mean error in a change of 0.70 eV, against a bar of 0.35 and 1.42 for predicting no change", "least_change_taken_as_resolved": "0.95 eV"}}}, "known_limit": "Our DFT code often warns that a k-mesh, which is shifted off Γ, lacks the crystal's symmetry. For 107 bulk crystals with that warning, the HSE06 gaps were within 0.1 eV of VASP's. Its effect on the slabs is untested.", "warnings": ["Nothing tests how far the two crystals would react in time, or whether this interface could be grown. Other faces, endings or oxygen contents can give very different values."], "caution": "Some of these results are doubtful; see the notes after them.", "substrate": {"formula": "Bi2O2Se", "space_group": "I4/mmm", "lattice_lengths_A": [3.884, 3.884, 12.224], "face": "(101)", "cells_in_the_ending": 1, "outer_planes_before_relaxing": "Bi, O at 0.4 Å, Se at 1.3 Å, O at 2.2 Å", "on_the_relaxed_bare_face": "each element's outermost atom lies at a depth of 0.0 Å for Bi, 0.2 Å for O and 1.1 Å for Se", "hse06_gap_eV": 0.86, "r2scan_rvv10_gap_without_spin_orbit_coupling_eV": 0.85, "spin_orbit_coupling_included": true, "bare_ionisation_energy_eV": 4.82, "bare_electron_affinity_eV": 3.96}, "film": {"formula": "SiC2N4", "space_group": "Pn-3m", "lattice_lengths_A": [6.639, 6.639, 6.639], "face": "(110)", "cells_in_the_ending": 1, "outer_planes_before_relaxing": "N, C at 1.0 Å, N at 2.0 Å (the cut goes through a plane of N₂, and leaves it partly filled, with N)", "on_the_relaxed_bare_face": "each element's outermost atom lies at a depth of 0.0 Å for N, 0.3 Å for C and 1.5 Å for Si", "note": "The lattice lengths are the unstrained crystal's, and the bare levels the strained film's.", "hse06_gap_eV": 5.56, "r2scan_rvv10_gap_without_spin_orbit_coupling_eV": 4.79, "spin_orbit_coupling_included": false, "bare_ionisation_energy_eV": 8.12, "bare_electron_affinity_eV": 2.56}, "fit": "2 cells of SiC₂N₄(110) on 5 of Bi₂O₂Se(101), with [1-11] along [1-5-1], in 124.6 Å² and 262 atoms; the film is strained by +3.4% and −3.4% in the plane and −0.5% along its normal", "values": {"valence_offset_eV": null, "conduction_offset_eV": null, "work_of_separation_J_per_m2": null, "shortest_distance_across_A": 2.55, "interface_dipole_eV": null, "alignment": null}, "standard_errors": {"valence_offset_eV": null, "conduction_offset_eV": null, "interface_dipole_eV": null}, "definitions": {"valence_offset_eV": "The film's valence edge less the substrate's.", "conduction_offset_eV": "The film's conduction edge less the substrate's.", "work_of_separation_J_per_m2": "The energy to part the interface into two relaxed slabs, with the film still strained.", "shortest_distance_across_A": "The shortest distance between an atom of the substrate and one of the film.", "interface_dipole_eV": "How far joining raises the film's levels against the substrate's, from where a common vacuum level puts them.", "standard_errors": "Rough allowances for tied endings, a field in a slab, charge in r²SCAN's bands or a semimetal's gap on the k-mesh. They aren't statistical, and leave out the method's own error."}, "search": ["Bi₂O₂Se ends, before relaxing and in one cell of its face, in Bi, O at 0.4 Å, Se at 1.3 Å, O at 2.2 Å", "SiC₂N₄ ends, before relaxing and in one cell of its face, in N, C at 1.0 Å, N at 2.0 Å (the cut goes through a plane of N₂, and leaves it partly filled, with N)"], "other_endings": [], "bonding": "shortest distance across 2.55 Å (N–Bi, the film's atom first); contacts within 1.17 times their covalent radii and 0.7 Å of both atoms' shortest: N–Bi 0.8 per nm² at 2.55 Å", "structure": {"cell_A": [[-9.711, -6.413, 0.0], [9.711, -6.413, 0.0], [0.0, 0.0, 53.76]], "symbols": "Bi O Se O Bi Bi O Se O Bi Bi O Se O Bi Bi O Se O Bi Bi O Se O Bi Bi O Se O Bi Bi O Se O Bi Bi O Se O Bi Bi O Se O Bi Bi O Se O Bi Bi O Se O Bi Bi O Se O Bi Bi O Se O Bi Bi O Se O Bi Bi O Se O Bi Bi O Se O Bi Bi O Se O Bi Bi O Se O Bi Bi O Se O Bi Bi O Se O Bi Bi O Se O Bi Bi O Se O Bi Bi O Se O Bi Bi O Se O Bi Bi O Se O Bi Bi O Se O Bi Bi O Se O Bi Bi O Se O Bi Bi O Se O Bi Bi O Se O Bi N C N Si Si C C N N N N N N C C N N Si Si C C N N N N N N C C N N Si Si C C N N N N N N C C N N Si Si C C N N N N N C N N C N Si Si C C N N N N N N C C N N Si Si C C N N N N N N C C N N Si Si C C N N N N N N C C N N Si Si C C N N N N N C N", "substrate_atoms": 150, "positions_from_the_learned_potential_A": [[-5.84, -5.06, 6.89], [-3.89, -3.82, 7.07], [3.89, -6.99, 7.99], [-5.83, -4.18, 8.87], [-3.89, -2.99, 9.08], [-5.83, -5.95, 10.46], [-3.88, -4.66, 10.75], [3.88, -8.12, 11.67], [-5.83, -5.21, 12.59], [-3.88, -4.01, 12.98], [5.83, -7.0, 14.06], [-3.88, -5.8, 14.45], [3.88, -9.3, 15.37], [-5.83, -6.38, 16.3], [-3.88, -5.18, 16.68], [5.83, -8.17, 17.77], [3.88, -6.97, 18.15], [-5.83, -4.06, 19.07], [5.83, -7.56, 20.0], [-3.88, -6.36, 20.38], [-3.88, -2.94, 21.47], [3.88, -8.15, 21.85], [-5.86, -5.25, 22.7], [5.82, -8.68, 23.66], [3.97, -7.41, 24.0], [-3.83, -3.99, 25.53], [3.88, -9.13, 25.56], [-5.9, -6.37, 26.39], [-4.02, -3.21, 27.49], [3.99, -8.3, 27.59], [-1.96, -5.06, 6.89], [-0.0, -3.82, 7.07], [7.77, -6.99, 7.99], [-1.94, -4.18, 8.87], [-0.0, -2.99, 9.08], [-1.94, -5.95, 10.46], [0.0, -4.66, 10.75], [-1.94, -1.71, 11.67], [-1.94, -5.21, 12.59], [-0.0, -4.01, 12.98], [-0.0, -0.59, 14.06], [-0.0, -5.8, 14.45], [-1.94, -2.88, 15.37], [-1.94, -6.38, 16.3], [-0.0, -5.18, 16.68], [-0.0, -1.76, 17.77], [7.77, -6.97, 18.15], [-1.94, -4.06, 19.07], [-0.0, -1.15, 20.0], [-0.0, -6.36, 20.38], [-0.0, -2.94, 21.47], [-1.94, -1.74, 21.85], [-1.97, -5.25, 22.7], [-0.02, -2.29, 23.69], [7.75, -7.45, 24.02], [-0.01, -3.93, 25.33], [-1.96, -2.76, 25.6], [-2.05, -6.34, 26.44], [0.04, -3.11, 27.36], [-1.62, -1.77, 27.68], [1.93, -5.06, 6.89], [3.88, -3.82, 7.07], [-7.76, -6.99, 7.99], [1.94, -4.18, 8.87], [3.88, -2.99, 9.08], [1.94, -5.95, 10.46], [3.88, -4.66, 10.75], [1.94, -1.71, 11.67], [1.94, -5.21, 12.59], [3.88, -4.01, 12.98], [-5.83, -7.0, 14.06], [3.88, -5.8, 14.45], [1.94, -2.88, 15.37], [1.94, -6.38, 16.3], [3.88, -5.18, 16.68], [-5.83, -8.17, 17.77], [-7.77, -6.97, 18.15], [1.94, -4.06, 19.07], [-5.83, -7.56, 20.0], [3.88, -6.36, 20.38], [3.88, -2.94, 21.47], [1.94, -1.74, 21.85], [1.91, -5.23, 22.69], [-5.83, -8.69, 23.67], [-7.72, -7.41, 23.99], [3.92, -3.97, 25.36], [1.94, -2.76, 25.57], [1.83, -6.37, 26.31], [3.88, -3.17, 27.39], [2.06, -1.92, 27.57], [-0.02, -11.47, 6.89], [1.94, -10.23, 7.07], [0.01, -6.99, 7.99], [-0.0, -10.59, 8.87], [1.94, -9.4, 9.08], [-0.0, -12.37, 10.46], [1.94, -11.07, 10.75], [-0.0, -8.12, 11.67], [-0.0, -11.62, 12.59], [1.94, -10.42, 12.98], [1.94, -7.0, 14.06], [-7.77, -5.8, 14.45], [-0.0, -9.3, 15.37], [-0.0, -12.8, 16.3], [-7.77, -5.18, 16.68], [1.94, -8.17, 17.77], [-0.0, -6.97, 18.15], [-0.0, -10.47, 19.07], [1.94, -7.56, 20.0], [-7.77, -6.36, 20.38], [1.94, -9.35, 21.47], [-0.0, -8.15, 21.85], [-0.01, -11.66, 22.69], [1.93, -8.7, 23.68], [0.02, -7.44, 24.02], [1.99, -10.32, 25.33], [0.02, -9.19, 25.58], [-0.04, -12.76, 26.37], [2.01, -9.54, 27.39], [0.32, -8.23, 27.67], [5.81, -5.06, 6.89], [-1.94, -10.23, 7.07], [-3.88, -6.99, 7.99], [5.83, -4.18, 8.87], [-1.94, -9.4, 9.08], [5.83, -5.95, 10.46], [-1.94, -11.07, 10.75], [-3.88, -8.12, 11.67], [5.83, -5.21, 12.59], [-1.94, -10.42, 12.98], [-1.94, -7.0, 14.06], [7.77, -5.8, 14.45], [-3.88, -9.3, 15.37], [5.83, -6.38, 16.3], [7.77, -5.18, 16.68], [-1.94, -8.17, 17.77], [-3.88, -6.97, 18.15], [5.83, -4.06, 19.07], [-1.94, -7.56, 20.0], [7.77, -6.36, 20.38], [-1.94, -9.35, 21.47], [-3.88, -8.15, 21.85], [5.8, -5.23, 22.69], [-1.96, -8.7, 23.69], [-3.84, -7.4, 23.99], [-1.9, -10.36, 25.43], [-3.91, -9.15, 25.57], [5.74, -6.33, 26.36], [-2.03, -9.58, 27.42], [-3.77, -8.32, 27.57], [5.15, -7.29, 46.87], [5.33, -6.44, 46.06], [5.54, -5.56, 45.18], [5.3, -4.4, 44.1], [0.49, -2.14, 43.7], [2.6, -9.86, 44.31], [-2.17, -2.65, 44.0], [1.35, -9.77, 44.4], [3.77, -10.0, 44.22], [-1.12, -2.03, 43.78], [-3.23, -3.14, 44.17], [1.37, -0.93, 43.01], [5.34, -4.93, 42.47], [-8.44, -6.4, 42.24], [5.93, -5.87, 41.99], [1.27, -11.87, 41.52], [6.55, -6.79, 41.51], [1.45, -10.86, 40.17], [6.36, -7.81, 40.17], [-0.96, -2.93, 40.17], [3.91, -9.34, 40.17], [-2.13, -2.6, 40.17], [0.21, -3.27, 40.16], [4.79, -8.5, 40.17], [3.01, -10.15, 40.16], [6.54, -6.81, 38.8], [1.28, -11.87, 38.81], [6.33, -6.13, 37.83], [-8.22, -6.12, 37.82], [6.12, -5.46, 36.85], [-8.02, -6.79, 36.84], [6.31, -4.45, 35.49], [1.5, -1.4, 35.5], [3.9, -9.34, 35.5], [-0.95, -2.92, 35.5], [2.73, -9.01, 35.5], [-4.65, -3.27, 35.49], [-0.07, -2.09, 35.5], [-1.84, -3.73, 35.49], [-8.02, -6.87, 34.08], [6.15, -5.4, 34.07], [-8.69, -6.04, 33.52], [6.23, -6.35, 33.37], [0.36, -11.6, 32.96], [6.4, -7.3, 32.6], [0.57, -10.85, 31.46], [5.57, -8.56, 31.95], [-2.03, -3.5, 31.18], [2.92, -9.2, 31.72], [-3.27, -3.29, 31.15], [-0.89, -3.76, 31.16], [3.95, -8.53, 31.89], [1.89, -9.77, 31.61], [0.83, -11.85, 30.17], [-9.49, -6.5, 29.89], [1.75, -7.42, 29.53], [-4.56, -7.29, 46.87], [-4.38, -6.44, 46.06], [-4.17, -5.56, 45.18], [-4.41, -4.4, 44.1], [0.49, -8.55, 43.7], [2.6, -3.45, 44.31], [-2.17, -9.06, 44.0], [1.35, -3.35, 44.4], [3.77, -3.59, 44.22], [-1.12, -8.44, 43.78], [-3.23, -9.55, 44.17], [1.37, -7.35, 43.01], [-4.37, -4.93, 42.47], [1.27, -6.4, 42.24], [-3.78, -5.87, 41.99], [1.27, -5.46, 41.52], [-3.16, -6.79, 41.51], [1.45, -4.45, 40.17], [-3.36, -7.81, 40.17], [-0.96, -9.34, 40.17], [3.91, -2.92, 40.17], [-2.13, -9.01, 40.17], [0.21, -9.68, 40.16], [-4.92, -8.5, 40.17], [3.01, -3.73, 40.16], [-3.18, -6.81, 38.8], [1.28, -5.45, 38.81], [-3.38, -6.13, 37.83], [1.49, -6.12, 37.82], [-3.59, -5.46, 36.85], [1.7, -6.79, 36.84], [-3.4, -4.45, 35.49], [1.5, -7.81, 35.5], [3.9, -2.93, 35.5], [-0.95, -9.34, 35.5], [2.73, -2.6, 35.5], [-4.65, -9.68, 35.49], [-0.07, -8.5, 35.5], [-1.84, -10.15, 35.49], [1.72, -6.92, 34.06], [-3.55, -5.38, 34.05], [1.19, -6.03, 33.45], [-3.44, -6.31, 33.34], [0.65, -5.14, 32.83], [-3.24, -7.26, 32.57], [0.73, -4.3, 31.38], [-4.15, -8.47, 31.91], [-2.05, -9.76, 31.21], [2.84, -2.51, 31.77], [-3.3, -9.65, 31.13], [-0.88, -9.91, 31.26], [-5.76, -8.4, 31.93], [1.73, -2.9, 31.64], [1.39, -5.07, 30.08], [1.55, -6.28, 29.82], [-0.26, -1.14, 29.62]], "relaxed_positions_A": [[-5.84, -5.06, 6.89], [-3.89, -3.82, 7.07], [3.89, -6.99, 7.99], [-5.83, -4.18, 8.87], [-3.89, -2.99, 9.08], [-5.83, -5.95, 10.46], [-3.88, -4.66, 10.75], [3.88, -8.12, 11.67], [-5.83, -5.21, 12.59], [-3.88, -4.01, 12.98], [5.83, -7.0, 14.06], [-3.88, -5.8, 14.45], [3.88, -9.3, 15.37], [-5.83, -6.38, 16.3], [-3.88, -5.18, 16.68], [5.83, -8.17, 17.77], [3.88, -6.97, 18.15], [-5.83, -4.06, 19.07], [5.83, -7.56, 20.0], [-3.88, -6.36, 20.38], [-3.88, -2.94, 21.47], [3.88, -8.15, 21.85], [-5.85, -5.24, 22.71], [5.82, -8.69, 23.67], [3.93, -7.44, 23.99], [-3.86, -4.01, 25.48], [3.86, -9.16, 25.55], [-5.91, -6.36, 26.46], [-3.97, -3.19, 27.44], [3.95, -8.31, 27.56], [-1.96, -5.06, 6.89], [-0.0, -3.82, 7.07], [7.77, -6.99, 7.99], [-1.94, -4.18, 8.87], [-0.0, -2.99, 9.08], [-1.94, -5.95, 10.46], [0.0, -4.66, 10.75], [-1.94, -1.71, 11.67], [-1.94, -5.21, 12.59], [0.0, -4.01, 12.98], [0.0, -0.59, 14.06], [0.0, -5.8, 14.45], [-1.94, -2.88, 15.37], [-1.94, -6.38, 16.3], [0.0, -5.18, 16.68], [0.0, -1.76, 17.77], [7.77, -6.97, 18.15], [-1.94, -4.06, 19.07], [0.0, -1.15, 20.0], [0.0, -6.36, 20.38], [0.0, -2.94, 21.47], [-1.94, -1.74, 21.85], [-1.96, -5.23, 22.7], [0.0, -2.3, 23.7], [7.76, -7.47, 24.0], [-0.0, -3.93, 25.42], [-1.97, -2.79, 25.56], [-2.04, -6.33, 26.43], [-0.02, -3.1, 27.43], [-1.82, -1.82, 27.61], [1.93, -5.06, 6.89], [3.88, -3.82, 7.07], [-7.76, -6.99, 7.99], [1.94, -4.18, 8.87], [3.88, -2.99, 9.08], [1.94, -5.95, 10.46], [3.88, -4.66, 10.75], [1.94, -1.71, 11.67], [1.94, -5.21, 12.59], [3.88, -4.01, 12.98], [-5.83, -7.0, 14.06], [3.88, -5.8, 14.45], [1.94, -2.88, 15.37], [1.94, -6.38, 16.3], [3.88, -5.18, 16.68], [-5.83, -8.17, 17.77], [-7.77, -6.97, 18.15], [1.94, -4.06, 19.07], [-5.83, -7.56, 20.0], [3.88, -6.36, 20.38], [3.88, -2.94, 21.47], [1.94, -1.74, 21.85], [1.92, -5.23, 22.7], [-5.84, -8.71, 23.7], [-7.75, -7.45, 24.0], [3.92, -3.93, 25.43], [1.94, -2.75, 25.62], [1.88, -6.4, 26.34], [3.92, -3.11, 27.43], [2.04, -1.85, 27.62], [-0.02, -11.47, 6.89], [1.94, -10.23, 7.07], [0.01, -6.99, 7.99], [-0.0, -10.59, 8.87], [1.94, -9.4, 9.08], [-0.0, -12.37, 10.46], [1.94, -11.07, 10.75], [0.0, -8.12, 11.67], [0.0, -11.62, 12.59], [1.94, -10.42, 12.98], [1.94, -7.0, 14.06], [-7.77, -5.8, 14.45], [0.0, -9.3, 15.37], [0.0, -12.8, 16.3], [-7.77, -5.18, 16.68], [1.94, -8.17, 17.77], [0.0, -6.97, 18.15], [0.0, -10.47, 19.07], [1.94, -7.56, 20.0], [-7.77, -6.36, 20.38], [1.94, -9.35, 21.47], [0.0, -8.15, 21.85], [-0.0, -11.65, 22.71], [1.94, -8.71, 23.68], [0.01, -7.45, 24.02], [1.96, -10.36, 25.33], [0.02, -9.18, 25.58], [-0.06, -12.8, 26.44], [1.97, -9.6, 27.38], [0.29, -8.28, 27.68], [5.81, -5.06, 6.89], [-1.94, -10.23, 7.07], [-3.88, -6.99, 7.99], [5.83, -4.18, 8.87], [-1.94, -9.4, 9.08], [5.83, -5.95, 10.46], [-1.94, -11.07, 10.75], [-3.88, -8.12, 11.67], [5.83, -5.21, 12.59], [-1.94, -10.42, 12.98], [-1.94, -7.0, 14.06], [7.77, -5.8, 14.45], [-3.88, -9.3, 15.37], [5.83, -6.38, 16.3], [7.77, -5.18, 16.68], [-1.94, -8.17, 17.77], [-3.88, -6.97, 18.15], [5.83, -4.06, 19.07], [-1.94, -7.56, 20.0], [7.77, -6.36, 20.38], [-1.94, -9.35, 21.47], [-3.88, -8.15, 21.85], [5.81, -5.23, 22.7], [-1.96, -8.7, 23.7], [-3.85, -7.44, 24.0], [-1.89, -10.36, 25.44], [-3.89, -9.15, 25.59], [5.76, -6.35, 26.41], [-1.99, -9.59, 27.42], [-3.76, -8.34, 27.63], [5.13, -7.33, 46.42], [5.31, -6.48, 45.61], [5.52, -5.6, 44.73], [5.28, -4.43, 43.65], [0.47, -2.18, 43.24], [2.58, -9.9, 43.85], [-2.2, -2.69, 43.55], [1.33, -9.8, 43.95], [3.74, -10.04, 43.77], [-1.14, -2.07, 43.33], [-3.25, -3.18, 43.72], [1.35, -0.97, 42.55], [5.32, -4.96, 42.02], [-8.46, -6.43, 41.78], [5.91, -5.91, 41.54], [1.25, -11.91, 41.07], [6.53, -6.83, 41.06], [1.43, -10.9, 39.71], [6.33, -7.85, 39.71], [-0.98, -2.96, 39.71], [3.89, -9.37, 39.71], [-2.15, -2.64, 39.72], [0.18, -3.31, 39.71], [4.77, -8.54, 39.72], [2.99, -10.18, 39.71], [6.51, -6.85, 38.35], [1.25, -11.9, 38.35], [6.31, -6.17, 37.37], [-8.24, -6.16, 37.37], [6.1, -5.49, 36.4], [-8.04, -6.83, 36.39], [6.29, -4.49, 35.04], [1.48, -1.43, 35.04], [3.87, -9.38, 35.04], [-0.97, -2.96, 35.04], [2.71, -9.05, 35.05], [-4.67, -3.31, 35.04], [-0.09, -2.13, 35.05], [-1.87, -3.77, 35.04], [-8.04, -6.88, 33.69], [6.16, -5.52, 33.69], [-8.28, -5.91, 33.02], [6.3, -6.53, 33.08], [1.22, -11.34, 32.35], [6.45, -7.56, 32.45], [1.26, -11.16, 30.63], [6.2, -8.82, 31.44], [-1.14, -3.57, 31.04], [3.75, -9.84, 30.65], [-2.37, -3.52, 31.1], [0.03, -3.7, 30.96], [4.67, -9.09, 30.97], [2.85, -10.54, 30.32], [1.02, -12.63, 29.88], [-9.82, -6.78, 29.95], [1.87, -7.55, 29.54], [-4.58, -7.33, 46.42], [-4.4, -6.48, 45.61], [-4.19, -5.6, 44.73], [-4.44, -4.43, 43.65], [0.47, -8.59, 43.24], [2.58, -3.49, 43.85], [-2.2, -9.1, 43.55], [1.33, -3.39, 43.95], [3.74, -3.63, 43.77], [-1.14, -8.48, 43.33], [-3.25, -9.59, 43.72], [1.35, -7.38, 42.55], [-4.39, -4.96, 42.02], [1.25, -6.43, 41.78], [-3.8, -5.91, 41.54], [1.25, -5.49, 41.07], [-3.18, -6.83, 41.06], [1.43, -4.49, 39.71], [-3.38, -7.85, 39.71], [-0.98, -9.38, 39.71], [3.89, -2.96, 39.71], [-2.15, -9.05, 39.72], [0.18, -9.72, 39.71], [-4.94, -8.54, 39.72], [2.99, -3.77, 39.71], [-3.2, -6.85, 38.35], [1.25, -5.49, 38.35], [-3.4, -6.17, 37.37], [1.47, -6.16, 37.37], [-3.61, -5.49, 36.4], [1.67, -6.83, 36.39], [-3.42, -4.49, 35.04], [1.48, -7.85, 35.04], [3.87, -2.96, 35.04], [-0.97, -9.37, 35.04], [2.71, -2.64, 35.05], [-4.67, -9.72, 35.04], [-0.09, -8.54, 35.05], [-1.87, -10.18, 35.04], [1.66, -6.92, 33.67], [-3.62, -5.32, 33.61], [1.76, -5.83, 33.15], [-3.27, -6.26, 32.91], [1.88, -4.75, 32.63], [-2.93, -7.14, 32.17], [1.7, -4.11, 31.05], [-3.32, -8.79, 31.75], [-1.02, -9.63, 30.44], [3.75, -2.46, 30.9], [-2.14, -9.2, 30.57], [0.12, -9.98, 30.21], [-4.78, -8.63, 30.81], [2.55, -2.64, 30.96], [2.18, -5.15, 29.87], [1.99, -6.38, 29.73], [-1.15, -0.95, 29.99]], "largest_force_eV_per_A": 0.063}, "notes_on_the_results": {"warnings": ["The slab of SiC₂N₄ carries a field. The values are less sure for that.", "Alone, the slab of SiC₂N₄ has states deep in its gap, as a face that isn't fully reconstructed does. Its bare levels, the dipole and the work may therefore be far from a real surface's, and so may the line-up where the crystals hardly bond.", "The joined cell has next to no gap in r²SCAN, so the offsets depend on how the states there are filled.", "The joined cell has rearranged, moving an atom of N in SiC₂N₄ by 4.1 Å, and another search could end elsewhere.", "Alone, the slab of SiC₂N₄ has rearranged, moving an atom of N by 4.0 Å. Its bare levels are that slab's, and the work is measured against it.", "In the joined cell, through much of the slab of SiC₂N₄, some distances between neighbours have changed by about 1.0 Å beyond any strain, so it may no longer have the structure that is named.", "The comparison with measurements had no search of the whole zone, and took every spin–orbit shift from r²SCAN, so it doesn't test how the edges of Bi₂O₂Se are found here."], "why_null": "Values of work_of_separation_J_per_m2, valence_offset_eV, conduction_offset_eV, interface_dipole_eV and alignment that aren't known to be sound are left out."}, "run_times": ["structure search with the learned potential PET-MAD and D3 (262 atoms): 715 s on 16 vCPUs (Intel Xeon).", "r²SCAN+rVV10 potentials and edges of a bulk crystal in our DFT code, 2 runs (5 to 14 atoms): 5 s each on 16 vCPUs (AMD EPYC).", "HSE06 band edges of a bulk crystal in our DFT code, 2 runs (5 to 14 atoms): 6 to 7 s each on 16 vCPUs (AMD EPYC).", "r²SCAN+rVV10 relaxation of a slab in our DFT code, 6 runs (112 to 262 atoms): 127 to 3,945 s each on 16 vCPUs (AMD EPYC).", "r²SCAN+rVV10 single point of a slab in our DFT code, 3 runs (112 to 262 atoms): 35 to 342 s each on 16 vCPUs (AMD EPYC).", "HSE06 band edges of Bi₂O₂Se, at listed points and over the zone, in our DFT code (5 atoms): 14 s on 16 vCPUs (AMD EPYC).", "HSE06 band edges of Bi₂O₂Se over the zone, without and with spin–orbit coupling, each started from r²SCAN, in our DFT code (5 atoms): 34 s on 16 vCPUs (Intel Xeon).", "HSE06 band edges of SiC₂N₄, at listed points and over the zone, in our DFT code (14 atoms): 13 s on 16 vCPUs (AMD EPYC)."]}